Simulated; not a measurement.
{"subject": "Segregation of Ge to the Σ19 (116)[1-10] symmetric tilt boundary of Mo (bcc)", "series": ["Guests at the Σ19 (116)[1-10] symmetric tilt boundary of Mo (bcc), in which the guest changes", "Ge at the grain boundaries of Mo (bcc), in which the boundary changes", "Ge at the Σ19 (116)[1-10] symmetric tilt boundary of bcc metals, in which the host changes"], "method": "Plane-wave PAW r²SCAN, at a cutoff of 450 eV, with no spin–orbit coupling, zero-point energy or entropy. The periodic cell has 108 sites and one guest for every 0.61 nm² of the boundary, 8.2 Å from its images. Its size is fixed, and its second boundary, whose atoms are held, is 14.1 Å away. The learned potential PET-MAD proposed forms at the boundary from 30 starts. r²SCAN relaxed 7 of those forms, mostly the likeliest to be lowest. The perfect crystal, in a cell of 128 sites, was searched likewise. The starts had the guest both on sites and in holes, and an atom that it replaces goes to the perfect crystal. A guest beside a vacancy wasn't tried, and a large one may lie lower there. Relaxations ran to 0.015 eV/Å, looser than the program's default, on 6 k-points with a Gaussian smearing of 0.25 eV. Each energy is a single point on 32 k-points, at a smearing of 0.15 eV, with a search for lower electronic states, extrapolated to no smearing. In those the program solves a few k-points and interpolates to the rest, which isn't its default, and the search's trials take a coarser mesh. The other cells' meshes are about as dense. The other methods are such single points on r²SCAN's lowest structures, scaled to their own volume of Mo: PBEsol (300 eV, lengths × 0.9932) and RPBE (300 eV, lengths × 1.008). Neighbours are an element's atoms up to 1.25 times as far as its nearest. A segregation energy is a form's energy less that of the guest's lowest form in the perfect crystal, so a negative one means that the boundary binds it. Whether the guest would dissolve or precipitate isn't tested.", "known_errors": "In our tests on 14 cases in metals, twice the area moved the lowest segregation energy by 0.04 eV on average (6% of the mean size, and at most 0.20 eV), and the change in the work of separation by 0.05 eV on average (5% of the mean size, and at most 0.39 eV). Harder searches on other potentials found a form over 0.05 eV lower, in the bulk or at the boundary, in none of 40 random cases, and on the faces in 1 of 40.", "lab_check": "This sort missed its lab check, of segregation energies in metals. Differences between guests' enthalpies in one metal were off by 0.43 eV, or 139% of their measured size. The median of three of our higher-energy boundaries stood for a polycrystal. Ours is the lowest site's energy at 0 K, while a measurement is made hot, and averages over many sites.", "clean_boundary": {"method": "r²SCAN", "crystal": "bcc", "sigma": 19, "disorientation_deg": 26.53, "energy_J_m2": 2.155, "excess_volume_A": 0.3, "work_of_separation_J_m2": 4.65, "roomiest_hole_radius_A": 2.23, "roomiest_hole_radius_in_the_bulk_A": 1.76, "repeat_in_coincidence_cells": 1, "found_by": "A search of 2,052 trials on interatomic potentials, ranked by the learned PET-MAD, varied the grains' slide, the boundary's number of atoms and its repeat, at the crystal's composition. r²SCAN relaxed the lowest candidates, and this is the lowest of those that ended soundly, or the simplest that ties with it. Another form lies within 3% of its energy."}, "in_the_perfect_crystal": [{"form": "in place of Mo", "r²SCAN": {"site_without_the_guest": {"neighbours": "14 Mo at a mean 2.91 Å", "Voronoi_volume_A3": 15.6}, "guest_to_neighbours_A": {"Mo": [2.75, 2.75, 2.75, 2.75, 2.76, 2.76, 2.76, 2.76, 3.12, 3.12, 3.12, 3.12, 3.12, 3.12]}, "guest_Voronoi_volume_A3": 15.9, "largest_move_of_the_host_A": 0.03, "guest_Bader_charge_e": -0.57}}], "at_the_boundary": [{"form": "in place of Mo, 0.5 Å from the plane (the tightest site)", "such_places_per_nm2": 3.27, "r²SCAN": {"site_without_the_guest": {"neighbours": "11 Mo at a mean 2.75 Å", "Voronoi_volume_A3": 14.7}, "guest_to_neighbours_A": {"Mo": [2.58, 2.6, 2.6, 2.61, 2.61, 2.63, 2.63, 2.75, 2.78, 3.12, 3.12]}, "guest_Voronoi_volume_A3": 14.4, "largest_move_of_the_host_A": 0.1, "guest_Bader_charge_e": -0.76, "segregation_energy_eV": -1.43}}, {"form": "in place of Mo, 0.9 Å from the plane", "such_places_per_nm2": 3.27, "r²SCAN": {"site_without_the_guest": {"neighbours": "11 Mo at a mean 2.79 Å", "Voronoi_volume_A3": 15.7}, "guest_to_neighbours_A": {"Mo": [2.57, 2.6, 2.6, 2.63, 2.64, 2.64, 2.68, 2.73, 2.8, 3.14, 3.14]}, "guest_Voronoi_volume_A3": 14.7, "largest_move_of_the_host_A": 0.24, "guest_Bader_charge_e": -0.74, "segregation_energy_eV": -1.26}}, {"form": "interstitial, 0.4 Å from the plane", "such_places_per_nm2": 3.27, "r²SCAN": {"nearest_site_of_the_clean_cell_A": 2.1, "guest_to_neighbours_A": {"Mo": [2.42, 2.5, 2.52, 2.54, 2.55, 2.57, 2.61, 3.01]}, "guest_Voronoi_volume_A3": 14.7, "largest_move_of_the_host_A": 0.33, "guest_Bader_charge_e": -0.74, "segregation_energy_eV": -0.57}}, {"form": "in place of Mo, 1.9 Å from the plane", "such_places_per_nm2": 3.27, "r²SCAN": {"site_without_the_guest": {"neighbours": "13 Mo at a mean 2.88 Å", "Voronoi_volume_A3": 15.7}, "guest_to_neighbours_A": {"Mo": [2.62, 2.65, 2.66, 2.67, 2.68, 2.69, 2.7, 2.85, 2.9, 3.13, 3.13]}, "guest_Voronoi_volume_A3": 15.5, "largest_move_of_the_host_A": 0.16, "guest_Bader_charge_e": -0.63, "segregation_energy_eV": -0.56}}, {"form": "in place of Mo, 1.6 Å from the plane", "such_places_per_nm2": 3.27, "r²SCAN": {"site_without_the_guest": {"neighbours": "11 Mo at a mean 2.92 Å", "Voronoi_volume_A3": 18.3}, "guest_to_neighbours_A": {"Mo": [2.66, 2.72, 2.78, 2.84, 2.84, 2.92, 2.98, 2.98, 3.19, 3.2, 3.29]}, "guest_Voronoi_volume_A3": 18.8, "largest_move_of_the_host_A": 0.07, "guest_Bader_charge_e": -0.55, "segregation_energy_eV": -0.47}}, {"form": "interstitial, 0.9 Å from the plane", "such_places_per_nm2": 3.27, "r²SCAN": {"nearest_site_of_the_clean_cell_A": 1.92, "guest_to_neighbours_A": {"Mo": [2.4, 2.47, 2.55, 2.57, 2.57, 2.59, 2.6]}, "guest_Voronoi_volume_A3": 14.8, "largest_move_of_the_host_A": 0.48, "guest_Bader_charge_e": -0.72, "segregation_energy_eV": -0.45}}, {"form": "in place of Mo, 1.0 Å from the plane (the roomiest site)", "such_places_per_nm2": 3.27, "r²SCAN": {"site_without_the_guest": {"neighbours": "11 Mo at a mean 2.99 Å", "Voronoi_volume_A3": 19.6}, "guest_to_neighbours_A": {"Mo": [2.64, 2.68, 2.83, 2.87, 2.87, 2.99, 2.99, 3.05, 3.29, 3.29]}, "guest_Voronoi_volume_A3": 19.3, "largest_move_of_the_host_A": 0.2, "guest_Bader_charge_e": -0.52, "segregation_energy_eV": -0.31}}], "lowest_form": {"segregation_energy_eV": {"r²SCAN": -1.43, "PBEsol": -1.32, "RPBE": -1.26}, "agreement": "The methods agree on the sign. In r²SCAN, PBEsol and RPBE the boundary binds the guest. They span 0.17 eV, or 12% of the largest."}, "cohesion": {"method": "The cell is parted at the weakest cut that was found for the clean boundary (others may be as weak) by 13 Å of vacuum, with a dipole correction, and relaxed. The change in the work of separation is the guest's energy on the faces less that in its lowest form at the boundary (Rice and Wang's measure), so a positive one strengthens it and a negative one embrittles it. This is ideal brittle parting, with no plasticity, and it matters only as far as the guest gathers there. r²SCAN relaxed 3 of the potential's forms on the faces. Some places that would also draw an added Mo atom out of the perfect crystal aren't counted for an added guest.", "lab_check": "This sort passed its lab check, of the sign of a guest's effect on cohesion in metals. Most of those measurements are loose, and the size of the change is unchecked.", "with_the_guest_in_its_lowest_form_on_or_just_under_either_face": {"form": "in place of Mo, in the outermost plane of a face", "r²SCAN": {"site_without_the_guest": {"neighbours": "5 Mo at a mean 2.65 Å"}, "guest_to_neighbours_A": {"Mo": [2.63, 2.65, 2.66, 2.66, 2.95, 3.01, 3.01]}, "largest_move_of_the_host_A": 0.14, "guest_Bader_charge_e": -0.62, "change_in_work_function_eV": 0.09, "segregation_energy_eV": -2.32}, "change_in_work_of_separation_eV_per_guest": {"r²SCAN": -0.89, "PBEsol": -0.83, "RPBE": -0.88}, "at_this_coverage": {"r²SCAN": {"J_m2": -0.23, "percent_of_the_clean_work": -5.0}}, "agreement": "The methods agree on the sign. In r²SCAN, PBEsol and RPBE it lowers the work of separation of the boundary. They span 0.06 eV, or 7% of the largest."}, "with_the_guest_left_where_that_cut_finds_it": "the same form"}, "structure": {"about": "The lowest form at the boundary, relaxed in r²SCAN, in Å, from the guest outwards. The boundary is normal to z.", "cell": [[4.456, 6.867, 0.0], [-4.456, 6.867, 0.0], [0.0, 0.0, 28.196]], "atoms": "Ge 0.00 0.00 0.00; Mo 0.00 -1.97 1.66; Mo 0.00 2.56 0.44; Mo 0.00 -2.08 -1.57; Mo -2.22 0.24 -1.36; Mo 2.22 0.24 -1.36; Mo 2.25 0.27 1.34; Mo -2.25 0.28 1.34; Mo 0.00 0.58 -2.69; Mo 0.00 0.64 2.70; Mo -2.21 -2.20 0.01; Mo 2.21 -2.20 0.01; Mo -2.23 2.75 -2.09; Mo 2.23 2.75 -2.09; Mo 2.23 2.80 2.09; Mo -2.23 2.80 2.09; Mo -2.23 -1.65 -3.16; Mo 2.23 -1.65 -3.16; Mo 2.23 -1.56 3.21; Mo -2.24 -1.56 3.21; Mo 0.00 -4.37 0.48; Mo 0.00 3.07 -3.64; Mo 0.00 3.15 3.69; Mo 0.00 -1.27 -4.69; Mo -2.22 0.93 -4.24; Mo 2.22 0.93 -4.24; Mo 0.00 -1.19 4.75; Mo -2.22 1.00 4.27; Mo 2.22 1.00 4.27; Mo 0.00 4.78 -1.57; Mo 0.00 4.90 1.68; Mo 0.00 -3.72 3.69; Mo 0.00 -3.79 -3.65; Mo 0.00 1.26 -5.72; Mo 0.00 1.35 5.75; Mo -2.23 -3.36 5.23; Mo 2.23 -3.36 5.23; Mo -2.23 3.43 -5.21; Mo 2.23 3.43 -5.21; Mo 2.22 -0.91 -6.24; Mo -2.22 -0.91 -6.24; Mo 2.22 -0.82 6.29; Mo -2.22 -0.82 6.29; Mo 0.00 6.80 -0.03; Mo 0.00 -6.20 2.80; Mo 0.00 -6.27 -2.77; Mo 0.00 5.60 -4.69; Mo 0.00 5.68 4.75; Mo 0.00 -3.09 -6.73; Mo 0.00 -3.00 6.78; Mo 0.00 3.78 -6.73; Mo -2.23 1.62 -7.28; Mo 2.23 1.62 -7.28; Mo 0.00 -0.55 -7.78; Mo 0.00 3.87 6.78; Mo 0.00 -0.46 7.82; Mo -2.23 1.72 7.33; Mo 2.23 1.72 7.33; Mo 0.00 -5.52 5.79; Mo 0.00 -5.61 -5.75; Mo 2.23 -2.73 -8.28; Mo -2.23 -2.73 -8.28; Mo -2.23 -2.63 8.31; Mo 2.23 -2.63 8.32; Mo 0.00 1.98 -8.83; Mo 0.00 2.07 8.84; Mo -2.23 -0.19 -9.32; Mo 2.23 -0.19 -9.32; Mo -2.23 -0.09 9.38; Mo 2.23 -0.09 9.38; Mo 0.00 6.32 -7.78; Mo 0.00 -4.80 8.85; Mo 0.00 -2.29 9.81; Mo 0.00 -2.38 -9.79; Mo 0.00 -4.88 -8.83; Mo 0.00 6.41 7.82; Mo 0.00 4.49 -9.79; Mo 0.00 4.57 9.81; Mo 2.23 2.33 -10.37; Mo -2.23 2.33 -10.37; Mo 0.00 0.18 -10.86; Mo 0.00 0.30 10.90; Mo -2.23 2.43 10.43; Mo 2.23 2.43 10.43; Mo 2.23 -2.04 -11.28; Mo -2.23 -2.04 -11.28; Mo -2.23 -1.94 11.31; Mo 2.23 -1.94 11.31; Mo 0.00 2.68 -11.96; Mo 0.00 2.77 11.98; Mo 2.23 0.58 -12.40; Mo -2.23 0.58 -12.40; Mo 0.00 -4.10 11.98; Mo 0.00 -4.18 -11.96; Mo 0.00 -6.57 10.90; Mo 2.23 0.72 12.52; Mo -2.23 0.72 12.52; Mo 0.00 -6.69 -10.86; Mo 0.00 -1.58 12.70; Mo 0.00 -1.68 -12.74; Mo 0.00 5.28 12.70; Mo 0.00 5.19 -12.74; Mo 2.23 2.98 -13.58; Mo -2.23 2.98 -13.58; Mo 0.00 0.86 14.09; Mo 2.23 -1.32 14.08; Mo -2.23 -1.32 14.08; Mo 0.00 -6.01 14.09"}, "run_times": ["relaxations with the learned potential PET-MAD, which propose the guest's sites, 3 runs (108 to 128 atoms): 67 to 78 s each on 16 vCPUs (AMD EPYC, Intel Xeon).", "r²SCAN relaxation, 19 runs (108 to 129 atoms): 168 to 1,472 s each on 8 vCPUs (AMD EPYC, AMD EPYC 9755, Intel Xeon).", "r²SCAN single point, with a search for lower electronic states, in the DFT code, 10 runs (108 to 128 atoms): 340 to 1,463 s each on 16 vCPUs (AMD EPYC, AMD EPYC 9755, Intel Xeon).", "PBEsol stresses of the perfect crystal, for its lattice, in the DFT code (1 atoms): 5 s on 16 vCPUs (AMD EPYC).", "PBEsol single point, with a search for lower electronic states, in the DFT code (128 atoms): 28 s on one H100.", "PBEsol single point, with a search for lower electronic states, in the DFT code (128 atoms): 144 s on 16 vCPUs (AMD EPYC).", "RPBE stresses of the perfect crystal, for its lattice, in the DFT code (1 atoms): 4 s on 16 vCPUs (AMD EPYC).", "RPBE single point, with a search for lower electronic states, in the DFT code, 2 runs (128 atoms): 100 to 253 s each on 16 vCPUs (AMD EPYC).", "PBEsol single point, with a search for lower electronic states, in the DFT code, 4 runs (108 atoms): 382 to 807 s each on 8 vCPUs (AMD EPYC, Intel Xeon).", "RPBE single point, with a search for lower electronic states, in the DFT code, 4 runs (108 atoms): 464 to 903 s each on 8 vCPUs (AMD EPYC, Intel Xeon).", "r²SCAN single point, with a search for lower electronic states, in the DFT code (108 atoms): 53 s on one H200.", "r²SCAN single point, with a search for lower electronic states, in the DFT code (108 atoms): 70 s on one H100."]}